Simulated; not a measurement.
{"reaction": "CrO2Cl2 + (CH3)2NNH2 → CrO2(CH3N(CH3)NH)Cl + HCl", "what": "Protolysis in the gas: the CH3N(CH3)NH of (CH3)2NNH2 takes the place of Cl on Cr, and that leaves with its H.", "about": "One reaction of two uncharged molecules in the gas. The first is a precursor for atomic layer or chemical vapour deposition, a fragment of one or the product of its earlier exchanges, and the other a co-reactant, etchant, by-product or radical that it may meet. Such reactions run where doses overlap, and are only analogues of those on a surface. The reaction was listed by rule, so the same pair may react faster in another way, and its molecules may never have been made. Each is taken as a monomer, though some, such as BH3 and many of Al's, dimerise. Formulas show which atoms are joined, and no multiple bonds.", "method": {"program": "PySCF 2.15.1, in Gaussian basis sets with density fitting. Elements beyond Kr have scalar-relativistic core potentials, and lighter ones no relativity.", "search": "The learned potential OrbMol-v2 searched each molecule's shapes, conformers and spins. It sought the path from random guesses with the bonds half made, and by drawing the free molecules together, and followed each saddle down on both sides. Isomers of one complex are taken to interconvert freely.", "structures": "The lowest few forms of each molecule and the lowest path's saddles were relaxed in ωB97X-D3(BJ), in def2-TZVP with def2-SVP on C and H. So were that path's intermediates, and the reactants' complex and the deepest one where the potential binds them by over 34 kJ/mol, in one whole spin. That functional also gave the harmonic vibrations (by finite differences), the dipoles, the Mayer bond orders and the Hirshfeld charges, whose free atoms are spherical, spin-restricted Hartree–Fock ones.", "energies": "Single points on those structures in def2-TZVPD, with no counterpoise correction. ωB97M-V is the main method, and each molecule has the spin that is lowest in it. Open shells are unrestricted, and so is a singlet saddle, pair's complex or molecule with a partly filled d shell, where ωB97X-D3(BJ) finds that lower. Those states were tested for stability only in that functional, from which the others start. The d⁰ molecules of Cr, Ru and Os were tested too, unless a doubt says otherwise, but are taken as open shells only where all four functionals prefer that by 8 kJ/mol or more, since exact exchange favours it. Other singlet molecules are restricted and untested. r²SCAN has no exact exchange, and usually puts barriers too low. Spin–orbit coupling is left out, but for the levels of free O, OH and halogen atoms, which are from separate first-order PBE0 runs in our DFT code.", "CCSD(T)": "On restricted Hartree–Fock orbitals with a frozen core, in def2-TZVPP, plus MP2's change on going to def2-QZVPP. It isn't extrapolated to a complete basis. Transition metals' outer s and p shells, and the d shells of Ga to Br and In to I, are correlated in these valence bases with no counterpoise correction, which overbinds their saddles and complexes (by up to 26 kJ/mol, or 39%, in a few tests in MP2).", "thermal_terms": "Ideal gases at 1 bar, of rigid rotors with unscaled harmonic vibrations, each in one conformer. The entropy of modes under about 100 cm⁻¹ is damped by Grimme's formula. All the methods share these terms.", "rates": "Transition-state theory from the free reactants over each saddle, with Eckart's tunnelling. That is in series with their meeting, as hard spheres 5 Å across, and with the products' parting, by detailed balance with such a meeting (or for a single product, with its falling apart at kT/h). They're forward rates, in the limit of high pressure, with any complex in a steady state. An error of 10 kJ/mol changes one eightfold at 300 °C. The shared entropies' error can be tenfold too, and isn't in the spread."}, "known_errors": ["Against measurements on small molecules, ωB97M-V missed three of our five marks. Its reaction enthalpies are off by 7 kJ/mol on average (8%) in 27 cases with no transition metal, which passed, and by 20 (24%) in 14 with one, which missed. Its 16 rates of abstraction are off threefold on average, which passed. Its 12 other rates are off twentyfold, and their changes between like cases by 106%, which missed. The worst are its only two of transition metals: Ti(NMe2)4 with NH3 is ten million times too slow, for no known reason, and Fe(CO)4 with H2, which changes spin, 20,000 times too fast. Its 20 activation energies are off by 7 kJ/mol (42%), which missed. In that order CCSD(T), which lacks that Ti case, is off by 6%, 16%, elevenfold, eightfold and 21%. Four more cases have no calculated rate. Nearly all the rates are of silanes and germanes, and none is of Mo, W, Ru, Rh or Ir, nor of an exchange between centres, a silylation, an addition to an oxo or a transfer of O.", "In 47 random cases with a rate, most of them small, a separate search from other random starts gave one over ten times higher in 1 (2%), by 300,000 times, and over ten times lower in 2.", "DFT refines only the potential's lowest saddle for a stage, unless that fails. "], "molecules": {"CrO2Cl2": {"spin": "singlet", "reacting_bonds": ["Cr–Cl 2.11 Å, order 1.05"], "charges_e": ["Cr +0.70"], "dipole_D": 0.34, "symmetry_number": 2}, "(CH3)2NNH2": {"spin": "singlet", "reacting_bonds": ["H–N 1.01 Å, order 0.99"], "dipole_D": 1.7, "symmetry_number": 1}, "CrO2(CH3N(CH3)NH)Cl": {"spin": "singlet", "reacting_bonds": ["Cr–N 1.91 Å, order 0.90; summed over that group's 2 donor atoms, 1.49"], "charges_e": ["Cr +0.64"], "dipole_D": 7.0, "symmetry_number": 1}, "HCl": {"spin": "singlet", "reacting_bonds": ["H–Cl 1.28 Å, order 0.99"], "dipole_D": 1.26, "symmetry_number": 1}}, "reaction_enthalpy_at_298_K_kJ_mol": {"ωB97M-V": -45.5, "PW6B95-D3(BJ)": -38.8, "PBE0-D3(BJ)": -37.8, "r²SCAN-D4": -33.1, "CCSD(T)": -67.6, "range": "34.5 kJ/mol, 77% of their mean size", "signs": "agree"}, "of_which_zero_point_kJ_mol": -8.7, "reaction_entropy_at_298_K_J_mol_K": -35.8, "ωB97M-V_reaction_free_energy_at_1_bar_kJ_mol": {"100 °C": -32.0, "200 °C": -28.4, "300 °C": -24.9, "400 °C": -21.6}, "paths": [{"whole_spin": "singlet", "tries": 128, "path": "The lowest found. A lower one may exist.", "stages": [{"saddle_between": "the reactants' complex and the products' complex, by descents on the potential, whose saddle is like this one", "imaginary_mode_cm-1": "142i", "enthalpy_over_the_free_reactants_at_298_K_kJ_mol": {"ωB97M-V": 22.6, "PW6B95-D3(BJ)": 19.9, "PBE0-D3(BJ)": 13.3, "r²SCAN-D4": 8.8, "CCSD(T)": 8.5, "range": "14.1 kJ/mol, 96% of their mean size", "signs": "agree"}, "of_which_zero_point_kJ_mol": 1.2, "entropy_at_298_K_J_mol_K": -191.1, "parting": ["Cr–Cl 3.02 Å, order 0.28", "H–N 1.10 Å, order 0.67"], "forming": ["Cr–N 1.97 Å, order 0.69; summed over that group's 2 donor atoms, 1.06", "H–Cl 1.80 Å, order 0.37"], "charge_on_the_first_reactants_atoms_e": -0.43, "structure_Å": "Cr 0.00 0.00 0.00; Cl -0.92 1.65 1.04; Cl 2.14 1.80 -1.14; O -0.96 -1.19 0.18; O 1.29 -0.32 0.77; C -0.79 1.98 -2.46; H 0.10 2.49 -2.09; H -1.69 2.50 -2.11; H -0.78 1.92 -3.56; N -0.85 0.62 -1.88; C -2.04 -0.12 -2.32; H -2.10 -0.13 -3.42; H -2.01 -1.14 -1.92; H -2.92 0.39 -1.91; N 0.33 -0.15 -1.93; H 1.22 0.51 -1.98; H 0.28 -1.00 -2.48"}]}], "rates": {"°C": [100, 200, 300, 400], "log10_rate_constant_cm3_per_molecule_and_s": {"ωB97M-V": [-19.6, -18.8, -18.2, -17.8], "PW6B95-D3(BJ)": [-19.2, -18.5, -18.0, -17.6], "PBE0-D3(BJ)": [-18.3, -17.8, -17.4, -17.1], "r²SCAN-D4": [-17.7, -17.3, -17.0, -16.7], "CCSD(T)": [-17.6, -17.2, -16.9, -16.7], "range": [2.0, 1.6, 1.3, 1.1]}, "ωB97M-V_log10_chance_per_collision": [-10.1, -9.4, -8.8, -8.5], "ωB97M-V_limited_at_300_°C_by": "a saddle", "ωB97M-V_tunnelling_factor_at_the_highest_saddle": [1.0, 1.0, 1.0, 1.0]}, "doubts": ["Some of these results are doubtful; see the notes after them."], "notes_on_the_results": {"doubts": ["On the potential the singlet saddle's descent towards the reactants stops in a strained form, about 20 kJ/mol over them. The way between the two wasn't sought, so the barrier may be higher."]}, "run_times": ["search over shapes, conformers and spins, with the learned potential OrbMol-v2, 4 runs (2 to 15 atoms): 10 to 73 s each on 4 vCPUs (AMD EPYC, Intel Xeon).", "ωB97X-D3(BJ) relaxations and vibrations, and single points in four functionals, in PySCF, 4 runs (5 to 15 atoms): 191 to 2,018 s each on 8 vCPUs (AMD EPYC, Intel Xeon).", "ωB97X-D3(BJ) relaxations and vibrations, and single points in four functionals, in PySCF, 2 runs (2 to 12 atoms): 8 to 291 s each on 4 vCPUs (AMD EPYC).", "search for a reaction's path, with the learned potential OrbMol-v2, 2 runs (17 atoms): 544 to 594 s each on 16 vCPUs (AMD EPYC).", "ωB97X-D3(BJ) saddle search and vibrations, and single points in four functionals, in PySCF (17 atoms): 1,313 s on 16 vCPUs (AMD EPYC).", "CCSD(T) in a triple-zeta basis, and MP2 in that and a quadruple-zeta one, in PySCF, 2 runs (15 to 17 atoms): 9,956 to 10,239 s each on 32 vCPUs (AMD EPYC).", "CCSD(T) in a triple-zeta basis, and MP2 in that and a quadruple-zeta one, in PySCF, 2 runs (5 to 12 atoms): 278 to 357 s each on 8 vCPUs (AMD EPYC).", "CCSD(T) in a triple-zeta basis, and MP2 in that and a quadruple-zeta one, in PySCF (2 atoms): 4 s on 4 vCPUs (AMD EPYC)."]}